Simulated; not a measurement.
{"subject": "Diffusion of H along the coincidence interface of Mo(001) with TiN(001)", "series": ["Solutes and the host's own atoms diffusing along the coincidence interface of Mo(001) with TiN(001), in which the moving element changes", "Diffusion of H along interfaces of Mo (bcc), in which the liner or cap changes"], "method": "Plane-wave PAW r²SCAN, at a cutoff of 510 eV, with no spin–orbit coupling, zero-point energy, tunnelling or entropy. The periodic cell has 146 sites and one defect, 8.9 Å from its images. Its size is fixed, as are the atoms at its second interface, 15.0 Å away through the Mo and 8.6 Å on the other side. The perfect crystal's cell has 128 sites, and meshes that are about as dense. A learned potential proposed the defect's forms and the hops between them, some of several atoms at once, from 4.5 Å into the Mo, where heights are negative, to 1.0 Å beyond the interface. The guest wasn't tried on the sites of the TiN or inside that, where it may lie lower. An optimiser of ours then relaxed on r²SCAN's forces the forms that might be lowest, and the forms and saddles of the lowest routes, aiming at 0.03 eV/Å, on 5 k-points and with a Gaussian smearing of 0.25 eV. Those runs had no spin. Hops in which atoms pass from site to site in a ring round the cell were left out. Each relaxed hop was traced from end to end, in steps that move no atom by more than about 0.7 Å, so a short one may have no points but its ends and its top. No frequencies were calculated. Each energy is a single point on 33 k-points, with a search for lower electronic states, extrapolated from a smearing of 0.15 eV. There the program solves a few k-points and interpolates to the rest, and the search's trials take a coarser mesh. The other methods are such single points on r²SCAN's deciding structures, on 33 k-points, scaled to their own volume of Mo: PBEsol (480 eV, lengths × 0.9932) and RPBE (480 eV, lengths × 1.008). Lengths, charges and moments are r²SCAN's. A route is a chain of hops that carries H on without end, at least partly along the named direction, and its migration barrier is its highest point over that defect's lowest form. Each activation energy counts from the lowest state in its own cell, so where the interface binds the mover it can have a higher one than the crystal and still carry more. An activation energy adds the cost of forming that defect from the lowest state of H in the same cell, with the host's atoms taken from or given to the perfect crystal. H was made to travel only as an interstitial.", "known_errors": "In random cases without a gap, a second search, twice as hard and on another potential, changed the easiest direction's value by 0.03 eV on average (2% of the mean value), and by over 0.1 eV in 4 of 32, and the other direction's by 0.02 eV on average (1% of the mean value), and by over 0.1 eV in 3 of 32. In tests, mostly of metals' grain boundaries, a new search in a cell of about twice the area changed the easiest direction's value by 0.15 eV on average (8% of the mean value), and by over 0.1 eV in 7 of 12, and the other direction's by 0.13 eV on average (6% of the mean value), and by over 0.1 eV in 3 of 11. One ordered boundary or interface at 0 K isn't a real one, which is more disordered and has many routes.", "lab_check": "This sort missed its lab check, of activation energies along wires' interfaces. Differences between liners or caps were off by 0.39 eV, or 128% of their measured size. Real liners and caps are often amorphous, and ours are crystals.", "clean_interface": {"method": "r²SCAN", "surface_cells_of_wire_and_partner": [8, 9], "angle_between_their_shortest_lattice_vectors_deg": 45.0, "wire_strain_percent": 0, "partner_principal_strains_percent": [-0.7, -0.7], "wire_thickness_A": 15.0, "partner_thickness_A": 8.7, "wire_atoms_in_a_full_layer": 8, "wire_atoms_added_at_the_interface": 2, "wires_outer_layers": [{"atoms": 10, "spacing_from_the_partners_first_layer_A": 2.23}], "pairs_across_the_interface": {"Mo-N": {"shortest_A": 2.03, "within_2.7_A": {"pairs_per_nm2": 11.3, "mean_A": 2.19}}, "Mo-Ti": {"shortest_A": 2.56, "within_3.77_A": {"pairs_per_nm2": 46.6, "mean_A": 3.04}}}, "work_of_separation_J_m2": 2.38, "parted_face": "The faces keep the interface's own arrangement or number of atoms, so they aren't both perfect.", "work_of_adhesion_against_a_perfect_face_J_m2": 2.26, "work_of_parting_one_layer_within_the_wire_J_m2": 4.89, "found_by": "learned potentials' searches over translations and the number of the wire's atoms, with the lowest forms relaxed in r²SCAN. The orientation and termination were chosen, and the interface was kept sharp."}, "in_the_perfect_crystal": [{"defect": "H on a site", "searched": {"PET-MAD": {"starts": 5, "forms": 1}, "r²SCAN": {"forms": 1}}, "forms": [{"form": "A", "H": {"neighbours_A": {"Mo": [1.88, 2.21, 2.23, 2.26, 2.28]}, "next_atom_beyond_those_A": 3.34, "Voronoi_volume_A3": 13.6, "from_the_nearest_Mo_site_A": 1.26, "Bader_charge_e": -0.41}, "over_the_lowest_form_eV": {"r²SCAN": 0.0}}], "lowest_form_over_the_lowest_state_of_H_here_eV": {"r²SCAN": 2.03, "PBEsol": 1.92, "RPBE": 1.8}}, {"defect": "H as an interstitial", "searched": {"PET-MAD": {"starts": 18, "forms": 1, "paths": 12}, "r²SCAN": {"forms": 1, "paths": 2, "further_tops_looked_at": 1}}, "forms": [{"form": "A", "H": {"neighbours_A": {"Mo": [1.83, 1.83, 1.83, 1.83]}, "next_atom_beyond_those_A": 2.85, "Voronoi_volume_A3": 8.8, "Bader_charge_e": -0.56}, "over_the_lowest_form_eV": {"r²SCAN": 0.0}}], "lowest_form_over_the_lowest_state_of_H_here_eV": {"r²SCAN": 0.0, "PBEsol": 0.0, "RPBE": 0.0}, "main_hops": [{"hop": 1, "between_forms": ["A", "A"], "atoms_that_move_A": [["H", 1.11]], "H_at_the_top": {"neighbours_A": {"Mo": [1.77, 1.77, 1.82]}, "next_atom_beyond_those_A": 2.28, "Voronoi_volume_A3": 8.8, "Bader_charge_e": -0.54}, "top_over_its_two_ends_eV": {"r²SCAN": [0.17, 0.17]}, "top_over_the_lowest_form_eV": {"r²SCAN": 0.17}}], "lowest_route_in_any_direction": {"hops_in_a_repeat": 3, "repeat_A": 2.74, "highest_hop": 1, "migration_barrier_eV": {"r²SCAN": 0.17, "PBEsol": 0.16, "RPBE": 0.16}}}], "at_the_interface": [{"defect": "H on a site", "searched": {"PET-MAD": {"starts": 29, "forms": 17}, "r²SCAN": {"forms": 8}}, "forms": [{"form": "A", "H": {"height_A": -1.2, "neighbours_A": {"Mo": [2.05, 2.05, 2.13], "Ti": [2.1]}, "next_atom_beyond_those_A": 2.69, "Voronoi_volume_A3": 13.2, "from_the_nearest_Mo_site_A": 1.22, "Bader_charge_e": -0.51}, "over_the_lowest_form_eV": {"r²SCAN": 0.0}}], "lowest_form_over_the_lowest_state_of_H_here_eV": {"r²SCAN": 0.27, "PBEsol": 0.44, "RPBE": 0.27}}, {"defect": "H as an interstitial", "searched": {"PET-MAD": {"starts": 167, "forms": 85, "paths": 1094}, "r²SCAN": {"forms": 17, "paths": 6, "further_tops_looked_at": 13}}, "forms": [{"form": "A", "H": {"height_A": -1.45, "neighbours_A": {"Mo": [1.97, 2.0, 2.02, 2.03]}, "next_atom_beyond_those_A": 2.44, "Voronoi_volume_A3": 10.1, "Bader_charge_e": -0.48}, "over_the_lowest_form_eV": {"r²SCAN": 0.0}}, {"form": "B", "H": {"height_A": -1.45, "neighbours_A": {"Mo": [1.97, 2.0, 2.01, 2.02]}, "next_atom_beyond_those_A": 2.45, "Voronoi_volume_A3": 10.1, "Bader_charge_e": -0.48}, "over_the_lowest_form_eV": {"r²SCAN": 0.0}}, {"form": "C", "H": {"height_A": -0.95, "neighbours_A": {"Mo": [1.99, 1.99, 2.13, 2.25, 2.25], "Ti": [2.14]}, "next_atom_beyond_those_A": 2.89, "Voronoi_volume_A3": 9.9, "Bader_charge_e": -0.5}, "over_the_lowest_form_eV": {"r²SCAN": 0.0}}, {"form": "D", "H": {"height_A": -1.45, "neighbours_A": {"Mo": [1.96, 2.0, 2.02, 2.03]}, "next_atom_beyond_those_A": 2.45, "Voronoi_volume_A3": 10.1, "Bader_charge_e": -0.48}, "over_the_lowest_form_eV": {"r²SCAN": 0.0}}, {"form": "E", "H": {"height_A": -2.13, "neighbours_A": {"Mo": [1.86, 1.87, 1.91, 1.92]}, "next_atom_beyond_those_A": 2.72, "Voronoi_volume_A3": 10.5, "Bader_charge_e": -0.53}, "over_the_lowest_form_eV": {"r²SCAN": 0.25}}, {"form": "F", "H": {"height_A": -2.13, "neighbours_A": {"Mo": [1.86, 1.87, 1.91, 1.92]}, "next_atom_beyond_those_A": 2.72, "Voronoi_volume_A3": 10.5, "Bader_charge_e": -0.53}, "over_the_lowest_form_eV": {"r²SCAN": 0.25}}], "lowest_form_over_the_lowest_state_of_H_here_eV": {"r²SCAN": 0.0, "PBEsol": 0.0, "RPBE": 0.0}, "main_hops": [{"hop": 1, "between_forms": ["D", "D"], "atoms_that_move_A": [["H", 1.98]], "H_at_the_top": {"height_A": -1.38, "neighbours_A": {"Mo": [1.79, 1.81, 1.81]}, "next_atom_beyond_those_A": 2.77, "Voronoi_volume_A3": 10.8, "Bader_charge_e": -0.47}, "top_over_its_two_ends_eV": {"r²SCAN": [0.38, 0.38]}, "top_over_the_lowest_form_eV": {"r²SCAN": 0.39}}, {"hop": 2, "between_forms": ["F", "B"], "atoms_that_move_A": [["H", 1.69]], "H_at_the_top": {"height_A": -1.9, "neighbours_A": {"Mo": [1.82, 1.83, 1.84]}, "next_atom_beyond_those_A": 2.53, "Voronoi_volume_A3": 10.5, "Bader_charge_e": -0.46}, "top_over_its_two_ends_eV": {"r²SCAN": [0.22, 0.47]}, "top_over_the_lowest_form_eV": {"r²SCAN": 0.47}}, {"hop": 3, "between_forms": ["E", "C"], "atoms_that_move_A": [["H", 1.87]], "H_at_the_top": {"height_A": -1.7, "neighbours_A": {"Mo": [1.8, 1.82, 1.83]}, "next_atom_beyond_those_A": 2.5, "Voronoi_volume_A3": 10.8, "Bader_charge_e": -0.5}, "top_over_its_two_ends_eV": {"r²SCAN": [0.26, 0.5]}, "top_over_the_lowest_form_eV": {"r²SCAN": 0.5}}], "lowest_route_along_[010]": {"hops_in_a_repeat": 9, "repeat_A": {"[010]": 6.3, "[-100]": 6.3}, "highest_hop": 3, "migration_barrier_eV": {"r²SCAN": 0.5, "PBEsol": 0.56, "RPBE": 0.47}}, "lowest_route_along_[-100]": {"hops_in_a_repeat": 9, "repeat_A": {"[010]": 6.3, "[-100]": 6.3}, "highest_hop": 3, "migration_barrier_eV": {"r²SCAN": 0.5, "PBEsol": 0.56, "RPBE": 0.47}}}], "result": {"in the perfect crystal": {"carried_in_r²SCAN_by": "H as an interstitial", "activation_energy_eV": {"r²SCAN": 0.17, "PBEsol": 0.16, "RPBE": 0.16}}, "along [010]": {"carried_in_r²SCAN_by": "H as an interstitial", "activation_energy_eV": {"r²SCAN": 0.5, "PBEsol": 0.56, "RPBE": 0.47}}, "along [-100]": {"carried_in_r²SCAN_by": "H as an interstitial", "activation_energy_eV": {"r²SCAN": 0.5, "PBEsol": 0.56, "RPBE": 0.47}}, "segregation_energy_eV_negative_if_bound": {"r²SCAN": -0.74, "PBEsol": -0.83, "RPBE": -0.71}, "easiest_top_over_the_lowest_state_in_the_perfect_crystal_eV": {"r²SCAN": -0.24, "PBEsol": -0.27, "RPBE": -0.24}, "easiest_direction_less_the_perfect_crystal_eV": {"r²SCAN": 0.33, "PBEsol": 0.4, "RPBE": 0.31}, "agreement": "The methods agree on the sign. In r²SCAN, PBEsol and RPBE the activation energy is higher along the interface. They span 0.09 eV, or 23% of the largest.", "with_the_segregation_energy_counted": {"about": "That difference plus the segregation energy is the change in the activation energy of the flux of H, while it's dilute and in equilibrium with the perfect crystal. A strongly bound one soon fills its sites, and then gains less.", "easiest_direction_less_the_perfect_crystal_eV": {"r²SCAN": -0.41, "PBEsol": -0.43, "RPBE": -0.4}, "agreement": "The methods agree on the sign. In r²SCAN, PBEsol and RPBE that flux has a lower activation energy along the interface. They span 0.03 eV, or 7% of the largest."}, "log10_rates": {"about": "The common logarithm of (kT/h) exp(−E/kT), per second, with that activation energy as E. The prefactor is assumed, and entropies and correlation are left out, so it may be off by a few powers of ten.", "at_100_C": {"easiest direction": {"r²SCAN": 6.1, "PBEsol": 5.3, "RPBE": 6.5, "spread": 1.2}, "perfect crystal": {"r²SCAN": 10.6, "PBEsol": 10.7, "RPBE": 10.7, "spread": 0.1}}, "at_400_C": {"easiest direction": {"r²SCAN": 9.4, "PBEsol": 9.0, "RPBE": 9.6, "spread": 0.6}, "perfect crystal": {"r²SCAN": 11.9, "PBEsol": 11.9, "RPBE": 11.9, "spread": 0.0}}}}, "structures": {"of": "H as an interstitial, at the interface, relaxed in r²SCAN", "cell_A": [[6.3013, 6.3013, 0.0], [-6.3013, 6.3013, 0.0], [-0.3913, -0.3913, 23.6406]], "interface_at_z_A": 11.82, "symbols": "Mo Mo Mo Mo Mo Mo Mo Mo Ti N Ti N Ti N Ti N Ti N Ti N Ti N Ti N Ti N Mo Mo Mo Mo Mo Mo Mo Mo Mo Mo Mo Mo Mo Mo Mo Mo Mo Mo Mo Mo Mo Mo Mo Mo Mo Mo Mo Mo Mo Mo Mo Mo Mo Mo Mo Mo Mo Mo Mo Mo Mo Mo Mo Mo Mo Mo Mo Mo Mo Mo Mo Mo Mo Mo Mo Mo Mo Mo Mo Mo Mo Mo Mo Mo Ti N Ti N Ti N Ti N Ti N Ti N Ti N Ti N Ti N Ti N Ti N Ti N Ti N Ti N Ti N Ti N Ti N Ti N Ti N Ti N Ti N Ti N Ti N Ti N Ti N Ti N Ti N Mo Mo H", "lowest_form_A": [[5.86, 5.15, 21.56], [5.78, -4.72, 21.58], [9.35, 1.66, 21.56], [2.71, -1.48, 21.5], [2.71, 1.81, 21.5], [9.28, -1.22, 21.51], [6.01, -1.49, 21.5], [6.02, 1.83, 21.51], [6.43, -4.07, 19.22], [6.33, -6.25, 19.46], [2.11, 0.07, 19.35], [2.19, -2.01, 19.34], [4.27, -2.09, 19.35], [4.25, -4.17, 19.46], [10.57, 0.07, 19.35], [10.54, -2.02, 19.36], [6.41, 4.2, 19.25], [6.34, 2.15, 19.35], [8.4, 2.21, 19.25], [8.48, 0.04, 19.36], [8.42, -2.08, 19.26], [2.19, 2.15, 19.35], [4.27, 2.18, 19.27], [4.27, 0.07, 19.15], [6.38, 0.07, 19.27], [6.35, -2.0, 19.35], [1.26, 0.2, 23.02], [7.54, -2.96, 22.99], [4.39, -2.93, 23.02], [4.39, 0.19, 22.94], [4.39, 3.33, 22.99], [10.68, 0.19, 23.17], [7.52, 0.2, 22.99], [7.53, 3.34, 23.0], [3.22, 2.16, 0.97], [9.49, -1.0, 0.98], [6.36, -0.98, 0.97], [6.35, 2.15, 0.97], [6.36, 5.3, 0.99], [6.37, -4.13, 0.99], [9.49, 2.17, 0.99], [3.21, -0.98, 0.98], [4.78, 3.73, 2.52], [11.08, 0.58, 2.57], [7.92, 0.58, 2.52], [7.93, 3.74, 2.53], [1.64, 0.58, 2.52], [7.93, -2.56, 2.51], [4.78, -2.56, 2.52], [4.78, 0.59, 2.5], [9.5, 2.16, 4.13], [3.21, -0.99, 4.13], [6.36, 5.3, 4.13], [6.36, -4.14, 4.11], [6.36, -0.98, 4.12], [6.36, 2.16, 4.13], [3.21, 2.16, 4.13], [9.51, -0.99, 4.13], [4.77, -2.56, 5.66], [4.78, 0.59, 5.68], [1.64, 0.58, 5.66], [7.94, -2.55, 5.66], [7.94, 0.59, 5.69], [7.93, 3.74, 5.7], [4.78, 3.74, 5.69], [11.07, 0.58, 5.68], [6.36, -0.95, 7.27], [6.35, 2.16, 7.26], [3.24, 2.17, 7.28], [9.51, -0.99, 7.28], [9.47, 2.17, 7.27], [3.21, -0.98, 7.28], [6.36, 5.28, 7.28], [6.36, -4.15, 7.18], [8.03, 0.5, 8.84], [8.03, 3.83, 8.86], [4.68, 3.83, 8.87], [11.2, 0.71, 8.74], [4.91, -2.69, 8.72], [4.68, 0.5, 8.85], [1.52, 0.7, 8.73], [7.8, -2.68, 8.74], [9.12, 2.16, 10.64], [2.3, -0.08, 11.0], [6.36, 4.96, 10.6], [6.38, -4.3, 10.58], [6.38, -0.44, 10.72], [6.36, 2.18, 10.01], [3.57, 2.17, 10.62], [10.42, -0.07, 11.0], [6.36, 2.16, 12.58], [6.36, 0.06, 12.86], [8.41, 0.12, 13.02], [8.46, -2.04, 13.03], [4.32, 4.2, 13.0], [4.24, 2.16, 12.83], [4.31, 0.12, 13.0], [4.26, -2.04, 13.02], [6.36, -2.1, 12.99], [6.36, -4.15, 12.9], [8.4, -4.14, 12.98], [2.16, 0.06, 13.02], [2.1, -2.1, 13.0], [8.48, 2.16, 12.85], [4.31, -4.14, 12.98], [10.56, 0.06, 13.04], [6.36, -6.2, 12.98], [6.36, 4.28, 12.84], [6.36, 0.09, 15.04], [6.36, -2.03, 15.08], [8.46, -2.05, 15.06], [2.17, 2.16, 15.08], [4.28, 2.17, 15.05], [4.26, 0.06, 15.05], [4.26, -2.05, 15.05], [4.25, -4.14, 15.09], [6.36, -4.14, 15.12], [0.06, 0.05, 15.09], [2.15, 0.06, 15.05], [2.16, -2.04, 15.07], [8.44, 2.17, 15.08], [8.46, 0.06, 15.08], [10.57, 0.06, 15.07], [10.56, -2.04, 15.07], [6.36, 4.24, 15.08], [6.36, 2.16, 15.03], [6.34, -2.02, 17.2], [6.36, -4.14, 17.19], [2.18, 2.14, 17.2], [2.15, 0.06, 17.21], [4.25, 0.05, 17.19], [4.26, -2.05, 17.21], [4.26, -4.16, 17.25], [10.56, 0.06, 17.23], [6.34, -6.24, 17.25], [6.36, 4.26, 17.18], [2.18, -2.02, 17.18], [8.46, 2.16, 17.19], [8.48, 0.06, 17.2], [8.46, -2.04, 17.18], [10.56, -2.01, 17.2], [4.26, 2.17, 17.18], [6.35, 2.15, 17.2], [6.37, 0.06, 17.18], [4.14, -1.91, 11.0], [8.58, -1.88, 11.0], [6.01, -2.38, 10.37]], "top_of_the_easiest_route_A": [[5.86, 5.15, 21.56], [5.78, -4.72, 21.58], [9.35, 1.66, 21.56], [2.71, -1.48, 21.5], [2.71, 1.81, 21.5], [9.28, -1.22, 21.51], [6.01, -1.49, 21.5], [6.02, 1.83, 21.51], [6.43, -4.07, 19.22], [6.33, -6.25, 19.46], [2.11, 0.07, 19.35], [2.19, -2.01, 19.34], [4.27, -2.09, 19.35], [4.25, -4.17, 19.46], [10.57, 0.07, 19.35], [10.54, -2.02, 19.36], [6.41, 4.2, 19.25], [6.34, 2.15, 19.35], [8.4, 2.21, 19.25], [8.48, 0.04, 19.36], [8.42, -2.08, 19.26], [2.19, 2.15, 19.35], [4.27, 2.18, 19.27], [4.27, 0.07, 19.15], [6.38, 0.07, 19.27], [6.35, -2.0, 19.35], [1.27, 0.19, 23.02], [7.55, -2.96, 22.98], [4.4, -2.93, 23.02], [4.39, 0.19, 22.94], [4.4, 3.33, 22.98], [10.69, 0.18, 23.17], [7.53, 0.2, 22.98], [7.54, 3.33, 22.99], [3.23, 2.15, 0.97], [9.51, -1.01, 0.97], [6.37, -0.98, 0.96], [6.36, 2.15, 0.96], [6.38, 5.29, 0.99], [6.38, -4.13, 0.98], [9.5, 2.17, 0.99], [3.22, -0.98, 0.97], [4.8, 3.72, 2.51], [11.1, 0.58, 2.57], [7.94, 0.58, 2.52], [7.95, 3.73, 2.52], [1.66, 0.58, 2.52], [7.95, -2.57, 2.51], [4.8, -2.56, 2.52], [4.8, 0.58, 2.49], [9.52, 2.16, 4.13], [3.23, -1.0, 4.12], [6.38, 5.3, 4.13], [6.38, -4.14, 4.11], [6.38, -0.99, 4.11], [6.38, 2.16, 4.12], [3.24, 2.16, 4.12], [9.53, -1.0, 4.12], [4.8, -2.57, 5.65], [4.81, 0.58, 5.65], [1.66, 0.57, 5.65], [7.97, -2.56, 5.65], [7.97, 0.58, 5.68], [7.96, 3.73, 5.68], [4.81, 3.74, 5.67], [11.1, 0.57, 5.68], [6.41, -0.97, 7.25], [6.39, 2.15, 7.24], [3.27, 2.16, 7.26], [9.54, -1.0, 7.27], [9.5, 2.15, 7.28], [3.25, -1.0, 7.26], [6.39, 5.27, 7.27], [6.38, -4.15, 7.18], [8.05, 0.48, 8.86], [8.05, 3.83, 8.85], [4.71, 3.82, 8.83], [11.24, 0.7, 8.74], [4.93, -2.68, 8.73], [4.79, 0.51, 8.75], [1.53, 0.69, 8.73], [7.84, -2.71, 8.74], [9.19, 2.16, 10.59], [2.18, -0.1, 11.05], [6.34, 4.87, 10.68], [6.37, -4.14, 10.54], [6.37, -0.63, 10.62], [6.41, 2.15, 10.02], [3.73, 2.24, 10.75], [10.43, -0.08, 11.0], [6.35, 2.16, 12.59], [6.35, 0.05, 12.83], [8.39, 0.13, 13.0], [8.45, -2.03, 13.04], [4.3, 4.22, 13.03], [4.24, 2.17, 12.87], [4.3, 0.11, 13.01], [4.24, -2.03, 13.01], [6.35, -2.09, 12.97], [6.34, -4.14, 12.9], [8.39, -4.14, 13.0], [2.14, 0.06, 13.06], [2.09, -2.11, 13.02], [8.47, 2.16, 12.85], [4.3, -4.14, 12.97], [10.55, 0.06, 13.03], [6.34, -6.18, 13.0], [6.34, 4.27, 12.88], [6.36, 0.08, 15.05], [6.35, -2.02, 15.08], [8.44, -2.04, 15.07], [2.16, 2.16, 15.08], [4.28, 2.17, 15.04], [4.25, 0.06, 15.05], [4.25, -2.05, 15.05], [4.24, -4.14, 15.09], [6.35, -4.13, 15.13], [0.05, 0.05, 15.1], [2.14, 0.06, 15.06], [2.15, -2.04, 15.08], [8.43, 2.16, 15.08], [8.46, 0.06, 15.07], [10.56, 0.07, 15.07], [10.55, -2.03, 15.08], [6.36, 4.24, 15.08], [6.36, 2.16, 15.03], [6.34, -2.02, 17.2], [6.35, -4.14, 17.19], [2.18, 2.14, 17.2], [2.14, 0.06, 17.21], [4.25, 0.05, 17.19], [4.25, -2.05, 17.21], [4.25, -4.16, 17.25], [10.56, 0.07, 17.23], [6.34, -6.24, 17.25], [6.36, 4.26, 17.19], [2.17, -2.02, 17.19], [8.46, 2.16, 17.19], [8.48, 0.06, 17.2], [8.46, -2.04, 17.19], [10.56, -2.01, 17.2], [4.26, 2.17, 17.18], [6.34, 2.15, 17.2], [6.36, 0.06, 17.18], [4.11, -1.89, 10.99], [8.6, -1.92, 11.0], [3.6, 0.52, 10.12]]}, "run_times": ["search for forms and paths on the learned potential PET-MAD, 17 runs (128 to 147 atoms): 2 to 2,016 s each on 8 vCPUs (AMD EPYC, Intel Xeon).", "search for forms and paths on the learned potential PET-MAD (147 atoms): 5,978 s on 16 vCPUs (Intel Xeon).", "r²SCAN relaxations of forms, paths and saddles in the DFT code, 48 runs (128 to 147 atoms): 35 to 7,044 s each on 8 vCPUs (AMD EPYC, Intel Xeon).", "r²SCAN single point, with a search for lower electronic states, in the DFT code, 11 runs (146 to 147 atoms): 47 to 55 s each on one H100.", "PBEsol stresses of the perfect crystal, for its lattice, in the DFT code (1 atoms): 5 s on 16 vCPUs (AMD EPYC).", "PBEsol single point, with a search for lower electronic states, in the DFT code, 5 runs (146 to 147 atoms): 25 to 37 s each on one H100.", "RPBE stresses of the perfect crystal, for its lattice, in the DFT code (1 atoms): 4 s on 16 vCPUs (AMD EPYC).", "RPBE single point, with a search for lower electronic states, in the DFT code, 5 runs (146 to 147 atoms): 27 to 35 s each on one H100.", "r²SCAN single point, with a search for lower electronic states, in the DFT code, 3 runs (129 to 146 atoms): 32 to 46 s each on one H200.", "PBEsol single point, with a search for lower electronic states, in the DFT code, 4 runs (128 to 146 atoms): 30 to 37 s each on one H200.", "RPBE single point, with a search for lower electronic states, in the DFT code, 4 runs (128 to 146 atoms): 20 to 33 s each on one H200.", "r²SCAN single point, with a search for lower electronic states, in the DFT code, 2 runs (128 atoms): 387 to 476 s each on 16 vCPUs (AMD EPYC).", "PBEsol single point, with a search for lower electronic states, in the DFT code (128 atoms): 217 s on 16 vCPUs (AMD EPYC).", "RPBE single point, with a search for lower electronic states, in the DFT code (128 atoms): 160 s on 16 vCPUs (AMD EPYC)."]}